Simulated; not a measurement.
{"series": "The (100) films of CuAl2 (θ phase) with both faces ending in Al that, as cut, lies 1.09 Å above the next layer, of Al, with F on the upper face", "what_changes": "the thickness", "about": "These values are gathered from the members' own records, and the series may have further members that aren't given here. A pair of members is compared in the methods that have both. The methods disagree on it if two put it in opposite orders, each by more than any stated margin, and it's otherwise too close to tell if one is within that margin. Signs are counted likewise. A percentage is null where the mean size is within the margin. Agreement between methods doesn't show that they're right.", "quantities": [{"quantity": "the ballistic conductance per area along [001], in 1/(fΩ m²)", "methods_and_checks": ["Plane-wave DFT in VASP, for perfect, free-standing cuts through the crystal, relaxed in r²SCAN, and scaled to each other method's lattice. The cover has one atom in each repeat of the bare film, or 3.5 per nm². It's perfectly ordered, so it changes the bands but scatters nothing. Its atoms lie 4.8 Å apart, in rows that are 6.0 Å apart and run at 0° to [001] and 90° to [010]. Sizes are nominal. The ballistic conductance counts the open channels at 300 K, and isn't a resistivity. It hasn't been checked against measurements."], "members": [{"member": "0.80 nm, of Al12Cu4F", "r²SCAN": 0.76, "PBEsol": 0.802, "RPBE": 0.793}, {"member": "1.10 nm, of Al16Cu6F", "note": "An atom moved by 0.7 Å from the bare film, so this has partly rebuilt itself, and may no longer have the named faces or the crystal's packing.", "r²SCAN": 0.853, "PBEsol": 0.879, "RPBE": 0.87}], "agreement": {"margin": 0.03, "all methods": {"on_each_member's_sign": {"agree": 2, "disagree": 0}, "on_each_pair's_order": {"agree": 1, "disagree": 0}}, "PBEsol against r²SCAN": {"on_each_member's_sign": {"agree": 2, "disagree": 0}, "on_each_pair's_order": {"agree": 1, "disagree": 0}, "mean_difference": 0.034, "mean_absolute_difference_as_percent_of_the_mean_size": 4.2, "mean_absolute_difference_in_changes_between_members_as_percent_of_their_mean_size": 17.2}, "RPBE against r²SCAN": {"on_each_member's_sign": {"agree": 2, "disagree": 0}, "on_each_pair's_order": {"agree": 1, "disagree": 0}, "mean_difference": 0.025, "mean_absolute_difference_as_percent_of_the_mean_size": 3.1, "mean_absolute_difference_in_changes_between_members_as_percent_of_their_mean_size": 17.2}}}, {"quantity": "the ballistic conductance per area along [010], in 1/(fΩ m²)", "methods_and_checks": ["Plane-wave DFT in VASP, for perfect, free-standing cuts through the crystal, relaxed in r²SCAN, and scaled to each other method's lattice. The cover has one atom in each repeat of the bare film, or 3.5 per nm². It's perfectly ordered, so it changes the bands but scatters nothing. Its atoms lie 4.8 Å apart, in rows that are 6.0 Å apart and run at 0° to [001] and 90° to [010]. Sizes are nominal. The ballistic conductance counts the open channels at 300 K, and isn't a resistivity. It hasn't been checked against measurements."], "members": [{"member": "0.80 nm, of Al12Cu4F", "r²SCAN": 0.789, "PBEsol": 0.812, "RPBE": 0.781}, {"member": "1.10 nm, of Al16Cu6F", "note": "An atom moved by 0.7 Å from the bare film, so this has partly rebuilt itself, and may no longer have the named faces or the crystal's packing.", "r²SCAN": 0.713, "PBEsol": 0.729, "RPBE": 0.729}], "agreement": {"margin": 0.03, "all methods": {"on_each_member's_sign": {"agree": 2, "disagree": 0}, "on_each_pair's_order": {"agree": 1, "disagree": 0}}, "PBEsol against r²SCAN": {"on_each_member's_sign": {"agree": 2, "disagree": 0}, "on_each_pair's_order": {"agree": 1, "disagree": 0}, "mean_difference": 0.0195, "mean_absolute_difference_as_percent_of_the_mean_size": 2.6, "mean_absolute_difference_in_changes_between_members_as_percent_of_their_mean_size": 9.2}, "RPBE against r²SCAN": {"on_each_member's_sign": {"agree": 2, "disagree": 0}, "on_each_pair's_order": {"agree": 1, "disagree": 0}, "mean_difference": 0.004, "mean_absolute_difference_as_percent_of_the_mean_size": 1.6, "mean_absolute_difference_in_changes_between_members_as_percent_of_their_mean_size": 31.6}}}, {"quantity": "the adsorption energy over half a molecule, in eV", "methods_and_checks": ["Plane-wave DFT in VASP, for perfect, free-standing cuts through the crystal, relaxed in r²SCAN, and scaled to each other method's lattice. The cover has one atom in each repeat of the bare film, or 3.5 per nm². It's perfectly ordered, so it changes the bands but scatters nothing. Its atoms lie 4.8 Å apart, in rows that are 6.0 Å apart and run at 0° to [001] and 90° to [010]. Sizes are nominal. The ballistic conductance counts the open channels at 300 K, and isn't a resistivity. It hasn't been checked against measurements."], "members": [{"member": "0.80 nm, of Al12Cu4F", "r²SCAN": -4.57, "PBEsol": -4.26, "RPBE": -4.15}, {"member": "1.10 nm, of Al16Cu6F", "note": "An atom moved by 0.7 Å from the bare film, so this has partly rebuilt itself, and may no longer have the named faces or the crystal's packing.", "r²SCAN": -4.73, "PBEsol": -4.38, "RPBE": -4.41}], "agreement": {"margin": 0.03, "all methods": {"on_each_member's_sign": {"agree": 2, "disagree": 0}, "on_each_pair's_order": {"agree": 1, "disagree": 0}}, "PBEsol against r²SCAN": {"on_each_member's_sign": {"agree": 2, "disagree": 0}, "on_each_pair's_order": {"agree": 1, "disagree": 0}, "mean_difference": 0.33, "mean_absolute_difference_as_percent_of_the_mean_size": 7.1, "mean_absolute_difference_in_changes_between_members_as_percent_of_their_mean_size": 25.0}, "RPBE against r²SCAN": {"on_each_member's_sign": {"agree": 2, "disagree": 0}, "on_each_pair's_order": {"agree": 1, "disagree": 0}, "mean_difference": 0.37, "mean_absolute_difference_as_percent_of_the_mean_size": 8.0, "mean_absolute_difference_in_changes_between_members_as_percent_of_their_mean_size": 62.5}}}]}